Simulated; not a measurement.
{"material": "amorphous Si₇₈La₂₂ oxynitride with 12% N", "family": "silicate, aluminate and oxynitride glasses", "design": {"Al": 0, "Mg": 0, "Sr": 0, "La": 22, "Y": 0, "Sc": 0, "Ta": 0, "Ti": 0, "nitrogen": 12}, "nominal_atomic_percent": {"Si": 28.03, "La": 7.91, "O": 56.38, "N": 7.69}, "method": "One small cell of this glass, which a learned potential quenched from the melt. r²SCAN in the DFT code relaxed the atoms without spin, in a cell whose volume the potential had set, and HSE06 was run on the result. A gap lies between a cell's highest filled and lowest empty levels at Γ, so tail and defect states count. The formation energy is from the elements' crystals and O₂ and N₂ molecules, with no correction. The quench is many orders of magnitude faster than any real melt's, and the glass has no hydrogen or pores, so a deposited film may be denser or lighter. This composition may crystallise, unmix or lose nitrogen when it is really melted.", "check_against_measurements": "None of these values has been checked against measurements.", "atoms_in_the_cell": {"La": 6, "N": 6, "O": 44, "Si": 22}, "shows_crystalline_order": false, "formation_energy_ev_per_atom": -2.849, "r2scan_gap_ev": 4.402, "hse06_gap_ev": 5.591, "relaxation": {"converged": true, "steps": 12, "energy_change_ev": -0.207, "largest_force_left_ev_per_angstrom": 0.026}, "structure_from_the_learned_potential": {"cubic_cell_side_angstrom": 10.407, "positions_angstrom": {"La": [[3.077, 0.667, 6.528], [6.11, 4.973, 1.052], [3.517, 3.56, 4.365], [3.959, 3.979, 7.916], [2.109, 7.15, 8.724], [0.107, 4.588, 2.614]], "N": [[8.335, 9.773, 8.96], [0.081, 5.837, 0.401], [4.377, 7.48, 4.204], [0.612, 0.582, 9.366], [1.024, 10.25, 2.622], [7.212, 1.446, 2.606]], "O": [[4.995, 0.921, 1.162], [1.626, 4.814, 8.841], [6.988, 9.707, 0.879], [8.468, 5.158, 6.344], [0.086, 8.33, 9.691], [7.919, 4.032, 2.404], [1.823, 2.635, 2.914], [5.465, 3.555, 2.965], [8.844, 7.637, 5.952], [3.42, 1.378, 9.422], [1.024, 7.146, 6.787], [9.365, 1.032, 1.033], [6.094, 1.011, 9.162], [6.915, 3.552, 7.525], [2.613, 9.514, 8.399], [8.89, 9.901, 3.21], [5.076, 2.259, 6.263], [7.456, 1.128, 6.925], [4.369, 6.279, 8.739], [2.474, 7.869, 2.259], [0.382, 8.573, 4.59], [4.623, 9.84, 5.537], [6.841, 6.377, 4.654], [6.095, 8.223, 9.263], [7.273, 2.906, 4.884], [2.659, 9.797, 0.565], [3.554, 9.997, 3.171], [4.619, 5.216, 5.77], [4.473, 6.195, 1.771], [5.951, 9.546, 3.171], [8.223, 7.501, 0.208], [5.064, 3.265, 10.142], [9.861, 1.927, 3.419], [2.65, 3.061, 6.473], [5.676, 7.408, 6.733], [1.492, 1.034, 5.006], [0.2, 3.177, 0.044], [6.965, 5.86, 8.563], [9.258, 4.578, 8.712], [2.493, 5.478, 3.397], [10.137, 7.958, 1.983], [8.67, 1.958, 9.128], [9.426, 5.879, 4.012], [10.358, 9.434, 7.169]], "Si": [[4.933, 1.65, 10.121], [6.224, 0.197, 1.983], [10.385, 8.151, 6.107], [10.287, 9.084, 3.145], [7.962, 4.783, 7.798], [1.041, 1.341, 3.515], [6.668, 2.428, 6.316], [10.04, 9.647, 8.749], [4.658, 9.191, 4.09], [2.447, 9.482, 2.138], [9.833, 7.358, 0.51], [2.292, 0.143, 9.602], [8.398, 6.267, 5.165], [8.83, 0.985, 2.559], [5.768, 6.975, 8.281], [7.601, 0.875, 8.528], [5.354, 6.593, 5.33], [9.948, 1.719, 10.117], [3.445, 6.716, 2.921], [6.97, 3.012, 3.271], [7.402, 8.803, 10.038], [0.214, 4.634, 9.629]]}}, "structure_relaxed_by_dft": {"cubic_cell_side_angstrom": 10.407, "positions_angstrom": {"La": [[3.161, 0.674, 6.543], [6.08, 4.935, 1.146], [3.403, 3.499, 4.368], [4.018, 3.994, 7.903], [2.106, 7.137, 8.686], [0.073, 4.617, 2.607]], "N": [[8.353, 9.791, 8.972], [0.07, 5.838, 0.385], [4.319, 7.467, 4.221], [0.607, 0.586, 9.402], [1.037, 10.247, 2.602], [7.228, 1.404, 2.663]], "O": [[5.022, 0.91, 1.196], [1.596, 4.829, 8.804], [7.011, 9.721, 0.867], [8.419, 5.216, 6.334], [0.099, 8.338, 9.673], [7.915, 3.987, 2.447], [1.709, 2.721, 2.68], [5.45, 3.489, 3.007], [8.797, 7.694, 5.931], [3.444, 1.355, 9.446], [0.97, 7.154, 6.772], [9.404, 1.129, 1.115], [6.098, 0.992, 9.175], [6.935, 3.536, 7.532], [2.572, 9.529, 8.388], [8.892, 9.846, 3.177], [5.094, 2.234, 6.305], [7.482, 1.114, 6.942], [4.354, 6.321, 8.746], [2.458, 7.834, 2.227], [0.392, 8.603, 4.598], [4.684, 9.851, 5.507], [6.798, 6.392, 4.628], [6.113, 8.23, 9.251], [7.277, 2.894, 4.912], [2.691, 9.779, 0.556], [3.563, 9.956, 3.156], [4.607, 5.178, 5.745], [4.404, 6.098, 1.845], [5.953, 9.471, 3.141], [8.241, 7.521, 0.196], [5.106, 3.234, 10.166], [9.891, 1.839, 3.551], [2.688, 3.064, 6.555], [5.655, 7.392, 6.723], [1.908, 1.268, 4.765], [0.199, 3.198, 0.01], [6.928, 5.855, 8.552], [9.23, 4.603, 8.703], [2.385, 5.482, 3.455], [10.165, 7.941, 1.971], [8.649, 1.962, 9.178], [9.378, 5.939, 4.004], [10.347, 9.467, 7.161]], "Si": [[4.949, 1.634, 10.157], [6.246, 0.167, 2.008], [10.341, 8.174, 6.106], [10.309, 9.075, 3.13], [7.933, 4.803, 7.781], [1.102, 1.401, 3.398], [6.683, 2.409, 6.335], [10.055, 9.658, 8.744], [4.66, 9.165, 4.084], [2.457, 9.453, 2.123], [9.849, 7.367, 0.49], [2.298, 0.139, 9.604], [8.348, 6.32, 5.151], [8.854, 0.966, 2.631], [5.751, 6.981, 8.275], [7.602, 0.885, 8.542], [5.315, 6.569, 5.326], [9.946, 1.74, 10.145], [3.374, 6.674, 2.964], [6.96, 2.979, 3.307], [7.414, 8.811, 10.028], [0.2, 4.644, 9.592]]}}, "run_times": ["a learned potential's quench at 7 K/ps in LAMMPS, 4 melts to a run, 4 runs (398 atoms): 4,233 to 5,279 s each on 4 vCPUs (AMD EPYC).", "a learned potential's quench of 6 small cells in LAMMPS (78 atoms): 196 s on 4 vCPUs (AMD EPYC).", "r²SCAN relaxation, 6 runs (78 atoms): 27 to 103 s each on 16 vCPUs (Intel Xeon).", "r²SCAN single point, 6 runs (78 atoms): 8 to 17 s each on 16 vCPUs (Intel Xeon).", "HSE06 single point, 6 runs (78 atoms): 17 to 45 s each on 16 vCPUs (Intel Xeon)."]}